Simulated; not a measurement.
{"property": "local vibrational modes of a defect", "host": "3C-SiC", "formula": "SiC", "defect": "Al on a site of Si paired with P on a site of Si", "symbol": "Al_Si–P_Si", "charge": "0", "space_group_of_the_host": "F-43m", "series": ["Local modes of P on a site of Si paired with another defect, in 3C-SiC", "Local modes of Al_Si–P_Si in 3C-SiC, by charge", "Local modes of Al_Si–P_Si(0) across hosts"], "method": "Every value is calculated by DFT, and not measured, in the plane-wave PAW program VASP 6.6.1, and is in the meta-GGA r²SCAN unless it's under another method's name. The cell has 90 sites, on the lattice of r²SCAN in our DFT code, with one mean-value k-point, a cutoff of 500 eV and the PAW files Al, C_GW_new, P_GW and Si. Each run began with a rough one in PBEsol. The form and spin that it starts from were the lowest at this charge in HSE06, in a search of many sites, shapes and spins in our DFT code, on an earlier build, in which this charge is stable for some Fermi levels. That leaves out states whose carrier spreads into the host's bands. Such a search misses a lower form in about 4% of cases. r²SCAN relaxed that start, and moved the light atom (P#1) by ±0.02 Å along three axes. The other force constants began as the perfect supercell's in r²SCAN, with guessed springs for new bonds. Those that a local mode needs were then calculated, by further moves along it, until at least 95% of it lay along calculated moves. That analysis is by our own code. To compare methods, the screened hybrid HSE06 and the GGAs PBEsol and RPBE were each set to relax the defect in that cell, and to move one light atom there along its stiffest axis. All keep that one lattice. Each method's own would change its values. There is no dispersion term, spin–orbit coupling, temperature or zero-point expansion of the lattice.", "lab_check": "For modes of heavier atoms, r²SCAN passed a check against 45 measured lines in semiconductors, with none in an oxide. It found no mode for one. Its harmonic values of the rest were 2.0% off on average and 9% at worst, and its changes between defects in one host were 8% off, with the right sign in 269 of the 270 that were over 3%. HSE06 was about 2% off, and PBEsol and RPBE 3 to 4% too low. Over both H and heavier atoms, 45 isotope shifts were 4.6% off. Most of the measured lines were read in abstracts, reviews and tables, and no mode in a gap of the host's bands was among them.", "known_error": "In 95 defects in oxides, nitrides and other crystals with wide gaps, a cell of about twice this size changed local modes by 0.5% on average and 2.6% at most, but for one that relaxed otherwise. A 2×2×2 k-mesh changed those of about 120 defects by 0.2% on average and 3% at most. Harder PAW files at 950 eV changed 115 defects' modes by 0.5% on average and 7% at most. Moving every atom changed three defects' by at most 0.2%. A mode near a band's edge can count as local in one cell and not in another, and one can be missed if it's weakly localised, above all in a gap, or if it lies mostly on a displaced neighbour. Under 1,000 cm⁻¹ HSE06's values, which come from its forces, are now and then rough. ", "definitions": "A local mode here lies outside the perfect crystal's phonon bands (over 1% above their top, or in a gap and 2.5% clear of them), and has at least 30% of its kinetic energy on the light atoms and their neighbours. The defect's other atoms may have modes of their own, which are given apart, and only where they were calculated and lie over 2% above the bands. The point group is that of the atoms within about 3 Å of the defect, to 0.05 Å. Modes that it makes degenerate are given as one, at their mean, since the cell's shape and its k-points can split them, and can lower the point group too. Wavenumbers are harmonic unless they're called anharmonic, and are for each element's commonest isotope. Whether a mode shows in infrared absorption or Raman scattering isn't calculated. A light atom's force constants and own wavenumbers are with every other atom held, along its three principal axes, and aren't lines of a spectrum. Its quartiles are those of the wavenumbers among which its kinetic energy along that axis is shared once all atoms move. Inside the host's bands these are rough, since they rest mostly on the perfect crystal's force constants, and are no sharp lines. A small v is a vacancy.", "structure_in_r²SCAN": {"shape": "One P lies on a 4-fold site of Si, with 4 C at 1.78 to 1.83 Å. One Al lies on a 4-fold site of Si, with 4 C at 1.97 to 2.01 Å. Those two atoms are 3.09 Å apart.", "point_group": "Cs", "atoms_Å": {"P#1": "0.000 0.000 0.000", "C#2": "1.001 -1.076 -1.003", "C#3": "-1.065 -1.033 1.067", "C#4": "1.054 1.069 1.050", "C#5": "-1.050 1.069 -1.054", "Al#6": "2.185 0.035 -2.185"}, "largest_force_left_eV/Å": 0.003}, "electrons_in_r²SCAN": {"net_spin_μB": 0, "least_gap_within_one_spin_at_the_k_point_eV": 2.7, "energies_of_other_net_spins_above_it_unrelaxed_eV": {"2 μB": 2.69}}, "top_of_the_host's_phonon_bands_in_r²SCAN": "965 cm⁻¹, from the force constants of a perfect cell of 216 sites. Those lack the long-range field of the longest longitudinal optical waves, which may lie higher, or in a gap. Without that field a gap among the optical bands can also close, and a mode in it then isn't listed.", "local_modes": "In r²SCAN none was found about P#1, whose motion is shared among the host's own modes, or only weakly localised.", "light_atoms_in_r²SCAN": [{"atom": "P#1", "neighbours_Å": {"C#2": 1.779, "C#3": 1.827, "C#4": 1.832, "C#5": 1.832}, "principal_axes": [{"axis": "-0.55 0.62 0.55", "force_constant_eV/Å²": 32.8, "own_wavenumber_cm⁻¹": 537, "quartiles_cm⁻¹": [340, 440, 590]}, {"axis": "0.76 0.11 0.64", "force_constant_eV/Å²": 29.6, "own_wavenumber_cm⁻¹": 510, "quartiles_cm⁻¹": [360, 440, 580]}, {"axis": "-0.33 -0.77 0.54", "force_constant_eV/Å²": 29.3, "own_wavenumber_cm⁻¹": 507, "quartiles_cm⁻¹": [350, 440, 590]}]}], "own_wavenumber_of_P#1_along_its_stiffest_axis": {"by_method_cm⁻¹": {"r²SCAN": 537, "HSE06": 545, "PBEsol": 531, "RPBE": 531}, "methods'_range_as_%_of_their_mean": 2.6}, "bonds_by_method_Å": {"mean from P#1 to C#2, C#3, C#4 and C#5": {"r²SCAN": 1.818, "HSE06": 1.815, "PBEsol": 1.815, "RPBE": 1.819}}, "host_crystal": {"primitive_cell_Å": ["2.1783 -2.1783 0.0000", "-2.1783 0.0000 -2.1783", "2.1783 2.1783 0.0000"], "supercell_matrices": {"90 sites": [[1, 2, 4], [-1, 3, 1], [-4, -3, -2]]}}, "run_times": ["r²SCAN relaxation, force constants and local modes, in VASP, in the small cell (90 atoms): 953 s on 16 vCPUs (Intel Xeon).", "HSE06 relaxation and displacements, in VASP, in the small cell (90 atoms): 553 s on 16 vCPUs (AMD EPYC).", "PBEsol relaxation and displacements, in VASP, in the small cell (90 atoms): 121 s on 16 vCPUs (Intel Xeon).", "RPBE relaxation and displacements, in VASP, in the small cell (90 atoms): 128 s on 16 vCPUs (Intel Xeon).", "r²SCAN single point at another spin, in VASP, in the small cell (90 atoms): 167 s on 16 vCPUs (AMD EPYC)."]}